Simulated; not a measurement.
{"material": "amorphous Ge₂₅Se₇₅", "family": "chalcogenide glasses", "design": {"Ge": 25, "As": 0, "Sb": 0, "Si": 0, "Ga": 0, "chalcogens": {"Se": 100}}, "nominal_atomic_percent": {"Ge": 25, "Se": 75.0}, "method": "One small cell of this glass, which a learned potential quenched from the melt. r²SCAN-D3 in the DFT code relaxed the atoms without spin, in a cell whose volume the potential had set, and HSE06 was run on the result. A gap lies between a cell's highest filled and lowest empty levels at Γ. The gap without tail states leaves about four orbitals per hundred atoms out of each band. The formation energy is from the elements' crystals, with no correction. The quench is many orders of magnitude faster than any real melt's, and the glass has no hydrogen or pores, so a deposited film may be denser or lighter. This composition may crystallise or unmix when it is really melted. In tests r²SCAN-D3 lowered the potential's resting cells by 20 to 75 meV/atom, so the potential's structures are approximate.", "check_against_measurements": "None of these values has been checked against measurements.", "atoms_in_the_cell": {"Ge": 20, "Se": 60}, "shows_crystalline_order": false, "formation_energy_ev_per_atom": -0.14, "r2scan_gap_ev": 1.459, "r2scan_gap_without_tail_states_ev": 1.834, "hse06_gap_ev": 2.044, "hse06_gap_without_tail_states_ev": 2.471, "relaxation": {"converged": true, "steps": 22, "energy_change_ev": -1.479, "largest_force_left_ev_per_angstrom": 0.049}, "structure_from_the_learned_potential": {"cubic_cell_side_angstrom": 13.835, "positions_angstrom": {"Ge": [[6.294, 5.775, 0.201], [11.091, 11.891, 7.956], [7.599, 6.684, 7.375], [3.925, 0.506, 10.727], [4.152, 2.697, 4.974], [7.915, 5.85, 4.11], [6.505, 5.976, 10.249], [10.276, 12.922, 1.892], [12.881, 1.432, 1.862], [13.461, 11.891, 3.317], [4.591, 3.383, 11.789], [2.2, 11.275, 10.647], [2.214, 4.023, 6.933], [12.997, 10.776, 10.687], [1.605, 9.016, 2.772], [4.709, 11.86, 8.315], [8.103, 12.782, 8.165], [5.946, 13.426, 5.41], [12.569, 4.522, 1.522], [13.04, 3.974, 8.67]], "Se": [[9.996, 13.281, 9.532], [0.59, 11.038, 5.355], [13.214, 6.045, 7.485], [0.414, 8.756, 4.818], [4.529, 7.376, 0.248], [4.516, 3.494, 7.174], [5.868, 3.211, 3.395], [12.137, 2.256, 11.57], [7.185, 0.839, 7.014], [10.636, 8.729, 12.239], [11.431, 7.859, 0.43], [3.889, 9.472, 3.31], [9.182, 11.278, 6.667], [9.912, 7.144, 6.946], [7.495, 4.6, 8.564], [0.939, 9.553, 11.678], [6.596, 11.859, 9.752], [3.796, 12.348, 12.051], [0.626, 10.753, 1.484], [7.826, 5.998, 12.219], [11.139, 11.345, 3.44], [11.231, 2.931, 5.978], [8.6, 11.874, 0.496], [10.131, 6.578, 4.676], [2.088, 3.815, 4.57], [13.424, 6.148, 3.037], [0.859, 2.402, 8.017], [11.96, 13.669, 0.39], [3.749, 0.368, 4.869], [5.968, 1.747, 10.741], [11.2, 2.931, 2.644], [5.822, 9.333, 0.201], [1.724, 6.207, 7.718], [12.608, 13.421, 6.91], [1.393, 6.883, 1.697], [11.28, 5.604, 13.655], [4.421, 10.763, 1.433], [11.314, 10.983, 12.343], [2.536, 2.161, 11.704], [7.053, 12.983, 3.329], [3.41, 0.016, 8.445], [10.91, 0.623, 5.648], [13.176, 4.293, 11.011], [12.107, 9.865, 8.683], [0.352, 0.328, 3.507], [6.671, 8.05, 9.079], [8.07, 6.204, 1.764], [8.868, 0.644, 3.104], [0.413, 3.04, 0.744], [6.321, 7.028, 5.39], [3.231, 10.097, 8.865], [8.896, 1.782, 13.305], [5.225, 3.657, 0.238], [5.447, 11.227, 6.164], [10.852, 3.143, 8.286], [8.401, 13.419, 12.578], [9.839, 2.718, 11.331], [7.699, 3.592, 4.832], [4.227, 5.419, 10.618], [0.367, 12.754, 10.16]]}}, "structure_relaxed_by_dft": {"cubic_cell_side_angstrom": 13.835, "positions_angstrom": {"Ge": [[5.842, 5.994, 13.796], [11.155, 11.679, 8.128], [7.387, 6.709, 7.301], [3.873, 0.57, 10.692], [4.319, 2.667, 4.906], [7.519, 6.17, 3.94], [6.335, 5.924, 10.132], [10.273, 13.012, 1.949], [13.09, 1.449, 2.051], [13.461, 11.737, 3.407], [4.224, 3.496, 11.751], [2.279, 11.211, 10.73], [2.182, 3.881, 6.685], [13.147, 10.5, 10.859], [1.914, 9.038, 2.745], [4.795, 11.901, 8.376], [8.241, 12.691, 8.287], [6.214, 13.382, 5.447], [12.895, 4.571, 1.593], [12.952, 3.82, 8.553]], "Se": [[10.096, 13.14, 9.687], [0.361, 10.853, 5.504], [13.121, 5.811, 7.243], [1.198, 8.687, 4.949], [4.603, 7.912, 13.055], [4.503, 3.571, 7.087], [6.076, 3.128, 3.324], [12.128, 2.409, 11.717], [7.441, 0.773, 7.054], [10.355, 8.813, 12.766], [11.157, 7.702, 0.835], [4.176, 9.7, 3.118], [9.211, 11.019, 6.908], [9.658, 6.689, 6.529], [7.488, 4.658, 8.502], [1.218, 9.316, 11.686], [6.628, 12.034, 9.88], [3.815, 12.451, 12.066], [0.588, 10.601, 1.557], [7.496, 5.48, 12.142], [11.092, 11.329, 3.396], [11.169, 2.568, 5.962], [8.845, 12.055, 0.312], [9.489, 7.472, 4.319], [2.173, 3.518, 4.327], [13.739, 6.183, 3.109], [0.787, 2.309, 7.796], [11.998, 0.004, 0.541], [4.031, 0.317, 4.923], [5.837, 1.87, 11.094], [11.507, 3.055, 2.824], [6.078, 9.61, 13.736], [1.609, 6.044, 7.46], [12.696, 13.108, 6.928], [1.803, 6.834, 1.821], [11.631, 5.575, 13.684], [4.677, 10.941, 1.216], [11.536, 10.823, 12.565], [2.287, 2.162, 11.466], [7.243, 12.921, 3.334], [3.52, 0.081, 8.402], [10.959, 0.257, 5.653], [12.919, 4.438, 10.858], [12.154, 9.641, 8.881], [0.427, 0.156, 3.652], [6.577, 8.059, 9.098], [7.535, 6.499, 1.587], [8.89, 0.773, 3.109], [0.663, 2.956, 0.86], [5.919, 7.078, 5.465], [3.338, 10.133, 8.924], [8.858, 2.113, 13.581], [4.322, 4.181, 0.205], [5.649, 11.22, 6.268], [10.777, 2.966, 8.239], [7.639, 0.164, 13.41], [9.766, 2.512, 11.428], [7.874, 3.892, 4.604], [4.028, 5.384, 10.319], [0.369, 12.574, 10.317]]}}, "run_times": ["a learned potential's quench at 0.5 K/ps in LAMMPS, 4 melts to a run, 4 runs (400 atoms): 4,093 to 7,153 s each on 4 vCPUs (AMD EPYC, Intel Xeon).", "a learned potential's quench of 6 small cells in LAMMPS (80 atoms): 276 s on 4 vCPUs (AMD EPYC).", "r²SCAN-D3 relaxation, 6 runs (80 atoms): 290 to 515 s each on 16 vCPUs (AMD EPYC, Intel Xeon).", "r²SCAN-D3 single point, 6 runs (80 atoms): 8 to 27 s each on 16 vCPUs (AMD EPYC, Intel Xeon).", "HSE06 single point, 6 runs (80 atoms): 31 to 88 s each on 16 vCPUs (AMD EPYC, Intel Xeon)."]}